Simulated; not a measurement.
{"series": "Ordered monolayers: R–NH₂ → RNH₂*; bare Ru(0001); 3.17 molecules per nm²", "what_changes": "the tail", "about": "These values are gathered from the members' own records, and the series may have further members that aren't given here. A pair of members is compared in the methods that have both. The methods disagree on it if two put it in opposite orders, each by more than any stated margin, and it's otherwise too close to tell if one is within that margin. Signs are counted likewise. A percentage is null where the mean size is within the margin. Agreement between methods doesn't show that they're right.", "quantities": [{"quantity": "the energy of the equation, per molecule, in eV", "methods_and_checks": ["Plane-wave PAW DFT in VASP 6.6.1, at 0 K with no vibrations. rev-vdW-DF2 relaxed the structures, and r²SCAN+rVV10, optB88-vdW and BEEF-vdW are single points on those. These calculations missed our marks against measured monolayers, as their changes of work function are off by 69 to 87%, mostly too negative, and their energies are unchecked. A second, harder search of 55 random layers found a packing over 0.1 eV lower for 3 of them, by up to 0.3 eV (16%). It moved their changes of work function, which depend strongly on the packing, by about 0.14 eV (12%) on average, and by up to 1.6 eV."], "members": [{"member": "R = phenyl", "note": "A ring has leant over, and binds the metal through its own carbons, so its values are unlike an upright layer's, which in BEEF-vdW is often the lower.", "rev-vdW-DF2": -1.78, "r²SCAN+rVV10": -1.98, "optB88-vdW": -1.69, "BEEF-vdW": -0.84}, {"member": "R = 1H,1H,2H,2H-perfluorodecyl", "rev-vdW-DF2": -1.84, "r²SCAN+rVV10": -2.11, "optB88-vdW": -2.26, "BEEF-vdW": -1.67}], "agreement": {"margin": 0.1, "all methods": {"on_each_member's_sign": {"agree": 2, "disagree": 0}, "on_each_pair's_order": {"agree": 0, "disagree": 0, "too_close_to_tell": 1}}, "r²SCAN+rVV10 against rev-vdW-DF2": {"on_each_member's_sign": {"agree": 2, "disagree": 0}, "on_each_pair's_order": {"agree": 0, "disagree": 0, "too_close_to_tell": 1}, "mean_difference": -0.235, "mean_absolute_difference_as_percent_of_the_mean_size": 13.0, "mean_absolute_difference_in_changes_between_members_as_percent_of_their_mean_size": null}, "optB88-vdW against rev-vdW-DF2": {"on_each_member's_sign": {"agree": 2, "disagree": 0}, "on_each_pair's_order": {"agree": 0, "disagree": 0, "too_close_to_tell": 1}, "mean_difference": -0.165, "mean_absolute_difference_as_percent_of_the_mean_size": 14.1, "mean_absolute_difference_in_changes_between_members_as_percent_of_their_mean_size": null}, "BEEF-vdW against rev-vdW-DF2": {"on_each_member's_sign": {"agree": 2, "disagree": 0}, "on_each_pair's_order": {"agree": 0, "disagree": 0, "too_close_to_tell": 1}, "mean_difference": 0.555, "mean_absolute_difference_as_percent_of_the_mean_size": 30.7, "mean_absolute_difference_in_changes_between_members_as_percent_of_their_mean_size": null}}}, {"quantity": "the change of work function, in eV", "methods_and_checks": ["Plane-wave PAW DFT in VASP 6.6.1, at 0 K with no vibrations. rev-vdW-DF2 relaxed the structures, and r²SCAN+rVV10, optB88-vdW and BEEF-vdW are single points on those. These calculations missed our marks against measured monolayers, as their changes of work function are off by 69 to 87%, mostly too negative, and their energies are unchecked. A second, harder search of 55 random layers found a packing over 0.1 eV lower for 3 of them, by up to 0.3 eV (16%). It moved their changes of work function, which depend strongly on the packing, by about 0.14 eV (12%) on average, and by up to 1.6 eV."], "members": [{"member": "R = phenyl", "note": "A ring has leant over, and binds the metal through its own carbons, so its values are unlike an upright layer's, which in BEEF-vdW is often the lower.", "rev-vdW-DF2": -2.26, "r²SCAN+rVV10": -2.31, "optB88-vdW": -2.23, "BEEF-vdW": -2.11}, {"member": "R = 1H,1H,2H,2H-perfluorodecyl", "rev-vdW-DF2": -1.43, "r²SCAN+rVV10": -1.46, "optB88-vdW": -1.42, "BEEF-vdW": -1.3}], "agreement": {"margin": 0.3, "all methods": {"on_each_member's_sign": {"agree": 2, "disagree": 0}, "on_each_pair's_order": {"agree": 1, "disagree": 0}}, "r²SCAN+rVV10 against rev-vdW-DF2": {"on_each_member's_sign": {"agree": 2, "disagree": 0}, "on_each_pair's_order": {"agree": 1, "disagree": 0}, "mean_difference": -0.04, "mean_absolute_difference_as_percent_of_the_mean_size": 2.2, "mean_absolute_difference_in_changes_between_members_as_percent_of_their_mean_size": 2.4}, "optB88-vdW against rev-vdW-DF2": {"on_each_member's_sign": {"agree": 2, "disagree": 0}, "on_each_pair's_order": {"agree": 1, "disagree": 0}, "mean_difference": 0.02, "mean_absolute_difference_as_percent_of_the_mean_size": 1.1, "mean_absolute_difference_in_changes_between_members_as_percent_of_their_mean_size": 2.4}, "BEEF-vdW against rev-vdW-DF2": {"on_each_member's_sign": {"agree": 2, "disagree": 0}, "on_each_pair's_order": {"agree": 1, "disagree": 0}, "mean_difference": 0.14, "mean_absolute_difference_as_percent_of_the_mean_size": 7.6, "mean_absolute_difference_in_changes_between_members_as_percent_of_their_mean_size": 2.4}}}]}